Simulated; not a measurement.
{"formula": "SrGe2S5", "space_group": "Fd-3m", "property": "orbital make-up of the electronic states", "method": {"name": "r²SCAN+rVV10, with Löwdin's projections of the states", "program": "our DFT code", "known_error": "In our tests on 61 crystals, our DFT code and VASP agreed within 0.05 eV on a centre and 1 point on a share nine times in ten, but another choice of orbitals often changes a share by 10 to 60% of itself, and typically moves a centre by 0.1 eV, or by 0.3 for an early metal's d and 0.7 for a metal's p."}, "notes": ["Our DFT code projects the states on free atoms' orbitals, made orthogonal by Löwdin's method, and our own script averages over energy, so counts and shares are approximate.", "A shell's centre is the mean energy of the middle 80% of its filled states, over all its element's atoms, and its marks are the means around their 10% and 90% points. Its count includes its share of the bonds, so a formally empty shell has one too.", "Energies are from the valence-band top, and states are counted down to −17 eV. A shell may have gaps between its marks, so its centre is a mean and needn't be a level. Weight in a distant band can pull a mark far out, and the centre too.", "The shares of the highest filled and the lowest empty state are means over any states that are degenerate with them. Those within 0.3 eV can differ, since a flatter band nearby can outweigh that state.", "The rest of the states lies in shells that aren't named, such as most elements' outer s, or in no orbital, as between the atoms. Most metals' empty p shells aren't projected on, so their neighbours' counts and shares take in part of that weight.", "The empty d shell of Sr is projected on for the shares, and not for the counts.", "The d shell of Sr is wide enough to take in part of the neighbours' states, so its weight in the filled states can be too high.", "The remaining notes are on the crystal's structure and ground state.", "The gap in r²SCAN+rVV10 is typically 20 to 30% too narrow, by our tests."], "values": {"filled_shells": {"Ge 4s": {"electrons_per_atom": 1.2, "centre_eV": -10.05, "lower_mark_eV": -14.4, "upper_mark_eV": -6.0}, "Ge 4p": {"electrons_per_atom": 2.2, "centre_eV": null, "lower_mark_eV": null, "upper_mark_eV": -2.2}, "S 3p": {"electrons_per_atom": 4.7, "centre_eV": -2.02, "lower_mark_eV": -5.4, "upper_mark_eV": -0.5}}, "shares_within_0.3_eV_of_the_valence_band_top_percent": {"S 3p": 97, "Sr 4d": 1, "Ge 4p": 1, "the rest": 2}, "shares_within_0.3_eV_of_the_conduction_band_bottom_percent": {"S 3p": 38, "Ge 4s": 28, "Sr 4d": 15, "Ge 4p": 4, "the rest": 16}, "shares_of_the_highest_filled_state_percent": {"S 3p": 98, "the rest": 1}, "shares_of_the_lowest_empty_state_percent": {"S 3p": 36, "Ge 4s": 29, "Sr 4d": 14, "Ge 4p": 5, "the rest": 16}}, "structure": {"origin_choice": 2, "cell": {"a": 14.666}, "sites": [["Sr", "16c", 0, 0, 0], ["Ge", "32e", 0.2903, 0.2903, 0.2903], ["S", "32e", 0.2059, 0.2059, 0.2059], ["S", "48f", 0.4472, 0.125, 0.125]], "relaxed_in": "r²SCAN+rVV10", "starting_structure": "a guess, made by putting other elements into another crystal's structure, and relaxing or resizing it with learned potentials"}, "ground_state": {"method": "r²SCAN+rVV10", "program": "our DFT code", "energy_above_hull_meV_per_atom": 3, "magnetic_order": "none"}, "notes_on_the_results": {"notes": ["Part of Ge 4p lies far down, among the s bands, which pull its lower mark down to −12.8 eV, and can pull its centre too, which comes out at −6.21 eV, so neither is given as a value."]}, "run_times": {"this_property": ["Our DFT code, r²SCAN+rVV10 single point with density of states, 2 runs (32 atoms, 3×3×3 k-mesh, 7×7×7 k-mesh for the density of states): 39 to 42 s each on 16 vCPUs (AMD EPYC).", "Of these, the runs added for the analysis of the shells (methods run: r²SCAN+rVV10) used 10 vCPU-minutes.", "Of these, the runs added for the analysis of the band edges (methods run: r²SCAN+rVV10) used 11 vCPU-minutes.", "A calculation may also rest on runs that weren't added for it."]}}